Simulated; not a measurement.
{"series": "Interstitials diffusing along the Σ13 (510)[001] symmetric tilt boundary of TiN (rock salt)", "what_changes": "the moving element", "about": "These values are gathered from the members' own records, and the series may have further members that aren't given here. A pair of members is compared in the methods that have both. The methods disagree on it if two put it in opposite orders, each by more than any stated margin, and it's otherwise too close to tell if one is within that margin. Signs are counted likewise. A percentage is null where the mean size is within the margin. Agreement between methods doesn't show that they're right.", "quantities": [{"quantity": "migration barrier in the easiest direction, in eV", "methods_and_checks": [{"for": ["H as an interstitial", "the N interstitial", "O as an interstitial, or on a site beside an interstitial N atom", "F as an interstitial, or on a site beside an interstitial N atom", "Al as an interstitial", "Cl as an interstitial", "the Ti interstitial", "Cu as an interstitial", "Ru as an interstitial"], "about": "r²SCAN forms and saddles in the DFT code, from a learned potential's search, with the other methods as single points on those structures, scaled to their own lattices. They're at 0 K, with one defect in a small periodic cell. Each migration barrier counts from the lowest state in its own cell, so a boundary that binds the mover can have a higher one than the crystal and still carry more. A migration barrier leaves out the cost of forming the defect. No antisites were sought. Too few measurements could be compared to pass or fail our migration barriers in conducting compounds. The mean error of r²SCAN was 1.56 eV for 3 loosely measured activation energies of guests in films of TiN (205% of their size, with all of ours too high). Such measurements disagree widely, and a film may have open gaps between its grains."}, {"for": ["Co as an interstitial"], "about": "r²SCAN forms and saddles in the DFT code, from a learned potential's search, with the other methods as single points on those structures, scaled to their own lattices. They're at 0 K, with one defect in a small periodic cell. Each migration barrier counts from the lowest state in its own cell, so a boundary that binds the mover can have a higher one than the crystal and still carry more. A migration barrier leaves out the cost of forming the defect. No antisites were sought. Too few measurements could be compared to pass or fail our migration barriers in conducting compounds. The mean error of r²SCAN was 1.56 eV for 3 loosely measured activation energies of guests in films of TiN (205% of their size, with all of ours too high). Such measurements disagree widely, and a film may have open gaps between its grains."}], "members": [{"member": "H as an interstitial", "r²SCAN": 1.03, "RPBE": 1.01}, {"member": "the N interstitial", "r²SCAN": 1.1, "RPBE": 1.16}, {"member": "O as an interstitial, or on a site beside an interstitial N atom", "r²SCAN": 1.11, "RPBE": 1.01}, {"member": "F as an interstitial, or on a site beside an interstitial N atom", "r²SCAN": 1.11, "RPBE": 1.03}, {"member": "Al as an interstitial", "r²SCAN": 0.66, "RPBE": 0.52}, {"member": "Cl as an interstitial", "note": "In the perfect crystal its lowest form is Cl on N and what that has displaced, which in r²SCAN is 2.68 eV under the lowest listed one with no antisite.", "r²SCAN": 0.1, "RPBE": 0.11}, {"member": "the Ti interstitial", "r²SCAN": 0.83, "RPBE": 0.79}, {"member": "Co as an interstitial", "r²SCAN": 1.34, "RPBE": 0.87}, {"member": "Cu as an interstitial", "r²SCAN": 0.58, "RPBE": 0.41}, {"member": "Ru as an interstitial", "r²SCAN": 0.77, "RPBE": 0.81}], "agreement": {"margin": 0.05, "RPBE against r²SCAN": {"on_each_member's_sign": {"agree": 10, "disagree": 0}, "on_each_pair's_order": {"agree": 35, "disagree": 4, "too_close_to_tell": 6}, "mean_difference": -0.091, "mean_absolute_difference_as_percent_of_the_mean_size": 13.1, "mean_absolute_difference_in_changes_between_members_as_percent_of_their_mean_size": 39.7}}}, {"quantity": "segregation energy of the lowest state, in eV (negative where it's bound)", "methods_and_checks": [{"for": ["H as an interstitial", "the N interstitial", "O as an interstitial, or on a site beside an interstitial N atom", "F as an interstitial, or on a site beside an interstitial N atom"], "about": "r²SCAN forms and saddles in the DFT code, from a learned potential's search, with the other methods as single points on those structures, scaled to their own lattices. They're at 0 K, with one defect in a small periodic cell. Each migration barrier counts from the lowest state in its own cell, so a boundary that binds the mover can have a higher one than the crystal and still carry more. A migration barrier leaves out the cost of forming the defect. No antisites were sought. Too few measurements could be compared to pass or fail our migration barriers in conducting compounds. The mean error of r²SCAN was 1.56 eV for 3 loosely measured activation energies of guests in films of TiN (205% of their size, with all of ours too high). Such measurements disagree widely, and a film may have open gaps between its grains."}, {"for": ["Al as an interstitial", "Cl as an interstitial", "the Ti interstitial", "Cu as an interstitial", "Ru as an interstitial"], "about": "r²SCAN forms and saddles in the DFT code, from a learned potential's search, with the other methods as single points on those structures, scaled to their own lattices. They're at 0 K, with one defect in a small periodic cell. Each migration barrier counts from the lowest state in its own cell, so a boundary that binds the mover can have a higher one than the crystal and still carry more. A migration barrier leaves out the cost of forming the defect. No antisites were sought. Too few measurements could be compared to pass or fail our migration barriers in conducting compounds. The mean error of r²SCAN was 1.56 eV for 3 loosely measured activation energies of guests in films of TiN (205% of their size, with all of ours too high). Such measurements disagree widely, and a film may have open gaps between its grains. The perfect crystal's energy, from which a segregation energy counts, is corrected to a cell of 432 sites, by r²SCAN's change there, in every method. "}, {"for": ["Co as an interstitial"], "about": "r²SCAN forms and saddles in the DFT code, from a learned potential's search, with the other methods as single points on those structures, scaled to their own lattices. They're at 0 K, with one defect in a small periodic cell. Each migration barrier counts from the lowest state in its own cell, so a boundary that binds the mover can have a higher one than the crystal and still carry more. A migration barrier leaves out the cost of forming the defect. No antisites were sought. Too few measurements could be compared to pass or fail our migration barriers in conducting compounds. The mean error of r²SCAN was 1.56 eV for 3 loosely measured activation energies of guests in films of TiN (205% of their size, with all of ours too high). Such measurements disagree widely, and a film may have open gaps between its grains. The perfect crystal's energy, from which a segregation energy counts, is corrected to a cell of 432 sites, by r²SCAN's change there, in every method. "}], "members": [{"member": "H as an interstitial", "r²SCAN": -3.08, "RPBE": -2.76}, {"member": "the N interstitial", "r²SCAN": -4.88, "RPBE": -4.33}, {"member": "O as an interstitial, or on a site beside an interstitial N atom", "r²SCAN": -6.13, "RPBE": -5.73}, {"member": "F as an interstitial, or on a site beside an interstitial N atom", "r²SCAN": -7.45, "RPBE": -7.11}, {"member": "Al as an interstitial", "r²SCAN": -8.42, "RPBE": -7.52}, {"member": "Cl as an interstitial", "note": "In the perfect crystal its lowest form is Cl on N and what that has displaced, which in r²SCAN is 2.68 eV under the lowest listed one with no antisite. For Cl as an interstitial, in the perfect crystal: its lowest form has an atom on another element's site, and might come apart. Such forms weren't sought systematically, so other cells may have one that was missed. In r²SCAN, at the relaxations' settings, it lies 2.63 eV under the lowest relaxed form with none, from which its barriers would be that much lower. For Cl as an interstitial, in the perfect crystal: its route in any direction passes a form with an atom on another element's site, and such routes weren't sought systematically. For Cl as an interstitial, in the perfect crystal: its lowest form also has N of the clean cell over 0.7 Å from any site, as when the guest pushes an atom aside or takes its place.", "r²SCAN": -10.95, "RPBE": -9.92}, {"member": "the Ti interstitial", "r²SCAN": -8.79, "RPBE": -7.83}, {"member": "Co as an interstitial", "r²SCAN": -5.48, "RPBE": -4.71}, {"member": "Cu as an interstitial", "r²SCAN": -7.33, "RPBE": -6.74}, {"member": "Ru as an interstitial", "note": "For Ru as an interstitial, in the perfect crystal: its lowest form also has Ti of the clean cell over 0.7 Å from any site, as when the guest pushes an atom aside or takes its place.", "r²SCAN": -8.36, "RPBE": -7.34}], "agreement": {"margin": 0.05, "RPBE against r²SCAN": {"on_each_member's_sign": {"agree": 10, "disagree": 0}, "on_each_pair's_order": {"agree": 45, "disagree": 0}, "mean_difference": 0.688, "mean_absolute_difference_as_percent_of_the_mean_size": 9.7, "mean_absolute_difference_in_changes_between_members_as_percent_of_their_mean_size": 12.7}}}, {"quantity": "migration barrier in the easiest direction less the perfect crystal's, in eV"}, {"quantity": "activation energy of that mover's dilute flux in the easiest direction less the perfect crystal's, in eV (with the segregation energy counted)", "methods_and_checks": [{"for": ["H as an interstitial", "the N interstitial", "O as an interstitial, or on a site beside an interstitial N atom", "F as an interstitial, or on a site beside an interstitial N atom"], "about": "r²SCAN forms and saddles in the DFT code, from a learned potential's search, with the other methods as single points on those structures, scaled to their own lattices. They're at 0 K, with one defect in a small periodic cell. Each migration barrier counts from the lowest state in its own cell, so a boundary that binds the mover can have a higher one than the crystal and still carry more. A migration barrier leaves out the cost of forming the defect. No antisites were sought. Too few measurements could be compared to pass or fail our migration barriers in conducting compounds. The mean error of r²SCAN was 1.56 eV for 3 loosely measured activation energies of guests in films of TiN (205% of their size, with all of ours too high). Such measurements disagree widely, and a film may have open gaps between its grains."}, {"for": ["Al as an interstitial", "Cl as an interstitial", "the Ti interstitial", "Cu as an interstitial", "Ru as an interstitial"], "about": "r²SCAN forms and saddles in the DFT code, from a learned potential's search, with the other methods as single points on those structures, scaled to their own lattices. They're at 0 K, with one defect in a small periodic cell. Each migration barrier counts from the lowest state in its own cell, so a boundary that binds the mover can have a higher one than the crystal and still carry more. A migration barrier leaves out the cost of forming the defect. No antisites were sought. Too few measurements could be compared to pass or fail our migration barriers in conducting compounds. The mean error of r²SCAN was 1.56 eV for 3 loosely measured activation energies of guests in films of TiN (205% of their size, with all of ours too high). Such measurements disagree widely, and a film may have open gaps between its grains. The perfect crystal's energy, from which a segregation energy counts, is corrected to a cell of 432 sites, by r²SCAN's change there, in every method. "}, {"for": ["Co as an interstitial"], "about": "r²SCAN forms and saddles in the DFT code, from a learned potential's search, with the other methods as single points on those structures, scaled to their own lattices. They're at 0 K, with one defect in a small periodic cell. Each migration barrier counts from the lowest state in its own cell, so a boundary that binds the mover can have a higher one than the crystal and still carry more. A migration barrier leaves out the cost of forming the defect. No antisites were sought. Too few measurements could be compared to pass or fail our migration barriers in conducting compounds. The mean error of r²SCAN was 1.56 eV for 3 loosely measured activation energies of guests in films of TiN (205% of their size, with all of ours too high). Such measurements disagree widely, and a film may have open gaps between its grains. The perfect crystal's energy, from which a segregation energy counts, is corrected to a cell of 432 sites, by r²SCAN's change there, in every method. "}], "members": [{"member": "H as an interstitial", "r²SCAN": -2.49, "RPBE": -2.12}, {"member": "the N interstitial", "r²SCAN": -5.02, "RPBE": -4.35}, {"member": "O as an interstitial, or on a site beside an interstitial N atom", "r²SCAN": -6.32, "RPBE": -5.82}, {"member": "F as an interstitial, or on a site beside an interstitial N atom", "r²SCAN": -7.48, "RPBE": -7.03}, {"member": "Al as an interstitial", "r²SCAN": -9.66, "RPBE": -8.75}, {"member": "Cl as an interstitial", "note": "In the perfect crystal its lowest form is Cl on N and what that has displaced, which in r²SCAN is 2.68 eV under the lowest listed one with no antisite. For Cl as an interstitial, in the perfect crystal: its lowest form has an atom on another element's site, and might come apart. Such forms weren't sought systematically, so other cells may have one that was missed. In r²SCAN, at the relaxations' settings, it lies 2.63 eV under the lowest relaxed form with none, from which its barriers would be that much lower. For Cl as an interstitial, in the perfect crystal: its route in any direction passes a form with an atom on another element's site, and such routes weren't sought systematically. For Cl as an interstitial, in the perfect crystal: its lowest form also has N of the clean cell over 0.7 Å from any site, as when the guest pushes an atom aside or takes its place.", "r²SCAN": -13.67, "RPBE": -12.38}, {"member": "the Ti interstitial", "r²SCAN": -8.12, "RPBE": -7.19}, {"member": "Co as an interstitial", "r²SCAN": -5.28, "RPBE": -4.84}, {"member": "Cu as an interstitial", "r²SCAN": -7.95, "RPBE": -7.42}, {"member": "Ru as an interstitial", "note": "For Ru as an interstitial, in the perfect crystal: its lowest form also has Ti of the clean cell over 0.7 Å from any site, as when the guest pushes an atom aside or takes its place.", "r²SCAN": -8.26, "RPBE": -7.21}], "agreement": {"margin": 0.05, "RPBE against r²SCAN": {"on_each_member's_sign": {"agree": 10, "disagree": 0}, "on_each_pair's_order": {"agree": 42, "disagree": 2, "too_close_to_tell": 1}, "mean_difference": 0.714, "mean_absolute_difference_as_percent_of_the_mean_size": 9.6, "mean_absolute_difference_in_changes_between_members_as_percent_of_their_mean_size": 10.6}}}]}